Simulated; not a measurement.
{"material": "P2₁/m Nb₂Se₃(10-1) on R-3m BaTiF₆(10-10)", "family": "metals on semiconductors and insulators", "design": {"substrate": "BaTiF6", "film": "Nb2Se3", "fit": 1}, "method": "One abrupt interface between two stoichiometric slabs in vacuum, at 0 K, with the film strained to the substrate. Indices are on the axes of each space group's standard setting. Each crystal was relaxed beforehand in r²SCAN+rVV10 in VASP. The learned potential PET-MAD ranked its faces and endings, and with D3 chose the arrangement, and but for magnetic metals and some other magnets set the film's thinning and inner displacements and each slab's far face, which DFT holds as they are. r²SCAN+rVV10 in our DFT code (PAW, 480 eV, dipole correction) relaxed up to 6 Å on each side of the interface, and the same atoms of each slab alone, for up to three pairs of endings. The values are those of the pair with the highest work of separation less the cost of its two cuts, which is the potential's less what the bare slabs gain in DFT. Band edges are those of the unstrained bulk crystals in HSE06, plus any spin–orbit shift from r²SCAN in VASP, lined up by the atoms' potentials in each slab's middle, and followed to the interface along any field there.", "check_against_measurements": {"summary": "The barriers were compared with published measurements on 249 pairs, whatever face was measured and with a pair's two barriers related by its measured gap, and were 0.45 eV off for electrons and 0.53 for holes (root mean square), with the largest misses on wide gaps. Their differences between two substrates under one metal beat predicting none, though for electrons only narrowly without the gaps of over 5 eV, but those between two metals on one substrate didn't: they were 0.44 eV off against 0.38, though 70% of those measured at 0.2 eV or more had the right sign. The works were compared with those of 62 pairs, mostly from liquid drops on ceramics or glass and then raised by 28% (the median by which the solid metals' calculated surface energies exceed their liquids' measured surface tensions), and were 0.76 J/m² too high on average, most of all on nitrides, SiC and diamond, and their differences were worse than predicting none (1.04 against 0.54 J/m²). The dipole is unchecked. Where two metals' barriers were calculated to differ by 0.65 eV or more, the measured difference was typically a third of that, so a ranking of metals is the calculation's, and may not hold in real contacts. The 25 electron barriers that were calculated at 0.6 eV or less, with 1.5 eV or more for holes, were 0.5 eV too low on average. About a fifth of the library was added after this comparison: most of its magnets, ordered alloys and semimetals, every crystal of over 24 atoms, and those with Pr, Nd or a noble gas. Eleven electron barriers with those metals, seven of them Cr's, were then 0.77 eV off, or 0.43 without Cr on BN, which was 2.2 eV too low. Three more were stopped unfinished.", "properties": {"electron barrier": {"bar": "missed, with an error in a change of substrate of 0.63 eV, against a bar of 0.40 and 1.31 for predicting no change", "least_change_taken_as_resolved": "0.65 eV"}, "hole barrier": {"bar": "missed, with an error in a change of substrate of 0.80 eV, against a bar of 0.40 and 1.71 for predicting no change", "least_change_taken_as_resolved": "0.8 eV"}}, "failed": {"a barrier's change between two metals on one substrate": "an error of 0.44 eV, against a bar of 0.40 and 0.38 for predicting no change", "work of separation": "an error in a change of 1.04 J/m², against a bar of 0.45 and 0.54 for predicting no change"}}, "known_limit": "Against measurements of liquid metals on crystals with a gap, this method's works of separation did worse than predicting no change. They are those of ideal, clean faces, and can be many times the measured ones, above all on diamond, SiC and nitrides.", "warnings": ["Nothing tests how far the two crystals would react in time, or whether this interface could be grown. Other faces, endings or oxygen contents can give very different values."], "caution": "Some of these results are doubtful; see the notes after them.", "substrate": {"formula": "BaTiF6", "space_group": "R-3m", "lattice_lengths_A": [7.346, 7.346, 7.177], "face": "(10-10)", "cells_in_the_ending": 1, "outer_planes_before_relaxing": "F, F₂ at 0.7 Å, BaTi at 1.5 Å, F₃ at 2.2 Å (the cut goes through a plane of F₃, and leaves it partly filled, with F)", "on_the_relaxed_bare_face": "each element's outermost atom lies at a depth of 0.0 Å for F, 1.3 Å for Ti and 1.6 Å for Ba", "hse06_gap_eV": 6.64, "r2scan_rvv10_gap_without_spin_orbit_coupling_eV": 4.98, "spin_orbit_coupling_included": true, "bare_ionisation_energy_eV": 10.59, "bare_electron_affinity_eV": 3.95}, "film": {"formula": "Nb2Se3", "space_group": "P2_1/m", "lattice_lengths_A": [6.554, 3.453, 9.237], "face": "(10-1)", "cells_in_the_ending": 1, "outer_planes_before_relaxing": "Se₂, NbSe at 0.6 Å, Nb₂ at 1.8 Å, NbSe at 3.1 Å", "on_the_relaxed_bare_face": "each element's outermost atom lies at a depth of 0.0 Å for Se and 1.0 Å for Nb", "note": "The lattice lengths are the unstrained crystal's, and the bare levels the strained film's.", "bare_work_function_eV": 4.84}, "fit": "3 cells of Nb₂Se₃(10-1) on 2 of BaTiF₆(10-10), with [010] along [1-213], in 105.4 Å² and 204 atoms; the film is strained by +3.4% and −1.2% in the plane and −0.5% along its normal", "values": {"electron_barrier_eV": 0.64, "hole_barrier_eV": 6.0, "work_of_separation_J_per_m2": 0.29, "shortest_distance_across_A": 2.36, "interface_dipole_eV": 0.25}, "standard_errors": {"electron_barrier_eV": 0.2, "hole_barrier_eV": 0.2, "interface_dipole_eV": 0.2}, "definitions": {"electron_barrier_eV": "The substrate's conduction edge less the Fermi level.", "hole_barrier_eV": "The Fermi level less the substrate's valence edge.", "work_of_separation_J_per_m2": "The energy to part the interface into two relaxed slabs, with the film still strained.", "shortest_distance_across_A": "The shortest distance between an atom of the substrate and one of the film.", "interface_dipole_eV": "How far joining raises the film's levels against the substrate's, from where a common vacuum level puts them.", "standard_errors": "Rough allowances for tied endings, a field in a slab, charge in r²SCAN's bands or a semimetal's gap on the k-mesh. They aren't statistical, and leave out the method's own error."}, "search": ["the learned potential PET-MAD, with D3's dispersion, relaxed 32 placings, and has a work of separation of 0.43 J/m² for this one", "BaTiF₆ ends, before relaxing and in one cell of its face, in F, F₂ at 0.7 Å, BaTi at 1.5 Å, F₃ at 2.2 Å (the cut goes through a plane of F₃, and leaves it partly filled, with F)", "Nb₂Se₃ ends, before relaxing and in one cell of its face, in Se₂, NbSe at 0.6 Å, Nb₂ at 1.8 Å, NbSe at 3.1 Å"], "other_endings": [], "bonding": "shortest distance across 2.36 Å (Nb–F, the film's atom first); contacts within 1.17 times their covalent radii and 0.7 Å of both atoms' shortest: Nb–F 1.9 per nm² at 2.36–2.50 Å, Se–Ba 0.9 per nm² at 3.49 Å", "structure": {"cell_A": [[7.177, 7.346, 0.0], [-7.177, 7.346, 0.0], [0.0, 0.0, 44.8]], "symbols": "F F F Ba Ti F F F F F F Ba Ti F F F F F F Ba Ti F F F F F F Ba Ti F F F F F F Ba Ti F F F F F F Ba Ti F F F F F F Ba Ti F F F F F F Ba Ti F F F F F F Ba Ti F F F F F F Ba Ti F F F F F F Ba Ti F F F F F F Ba Ti F F F F F F Ba Ti F F F F F F Ba Ti F F F F F F Ba Ti F F F F F F Ba Ti F F F F F F Ba Ti F F F F F F Ba Ti F F F Se Se Se Nb Nb Nb Nb Se Se Se Se Se Se Nb Nb Nb Nb Se Se Se Se Se Se Nb Nb Nb Nb Se Se Se Se Se Se Nb Nb Nb Nb Se Se Se Se Se Se Nb Nb Nb Nb Se Se Se Se Se Se Nb Nb Nb Nb Se Se Se", "substrate_atoms": 144, "positions_from_the_learned_potential_A": [[4.72, 7.35, 6.78], [-0.01, 8.6, 7.44], [0.01, 13.46, 7.44], [2.39, 7.35, 8.39], [6.0, 7.35, 8.11], [-0.04, 3.68, 8.95], [4.88, 6.01, 8.93], [-2.3, 8.68, 8.93], [2.31, 4.94, 9.48], [2.31, 2.41, 9.48], [7.06, 7.35, 9.71], [-2.38, 11.02, 10.36], [1.18, 3.68, 10.3], [2.44, 7.35, 11.03], [0.13, 2.38, 11.14], [0.13, 4.97, 11.14], [-2.48, 8.63, 11.75], [4.7, 6.06, 11.75], [2.38, 3.68, 11.76], [-0.02, 7.35, 12.44], [3.59, 7.35, 12.52], [-2.33, 11.02, 13.13], [2.46, 6.05, 13.25], [-4.72, 8.64, 13.25], [-0.07, 12.31, 13.88], [-0.07, 9.73, 13.88], [4.72, 7.35, 14.0], [2.39, 3.67, 14.63], [-1.2, 11.02, 14.63], [0.07, 7.35, 15.25], [-2.33, 9.73, 15.37], [4.85, 4.97, 15.37], [-4.85, 8.64, 16.0], [2.33, 6.05, 16.0], [-0.07, 11.02, 16.12], [4.78, 7.35, 16.75], [1.2, 7.35, 16.75], [2.46, 3.67, 17.37], [0.07, 6.05, 17.49], [0.07, 1.29, 17.49], [4.72, 4.97, 18.12], [-2.46, 9.73, 18.12], [2.33, 7.35, 18.24], [-0.0, 3.67, 18.87], [-3.59, 11.02, 18.87], [4.85, 7.35, 19.5], [-4.72, 9.73, 19.62], [2.46, 4.97, 19.62], [-0.07, 8.64, 20.24], [-0.07, 13.4, 20.24], [-2.46, 11.02, 20.36], [2.4, 7.34, 20.94], [5.98, 7.35, 20.95], [0.04, 3.62, 21.79], [4.89, 6.07, 21.77], [-2.32, 8.63, 21.76], [2.35, 4.81, 22.32], [-4.98, 9.52, 22.54], [-0.02, 0.02, 22.46], [-2.4, 11.0, 23.07], [1.25, 3.63, 23.23], [2.48, 7.2, 23.66], [0.04, 2.47, 24.14], [0.17, 4.98, 24.0], [-2.57, 8.53, 24.72], [4.72, 5.98, 24.53], [2.48, 3.63, 24.6], [7.12, 7.4, 25.04], [-3.53, 7.26, 25.67], [2.49, 6.16, 26.05], [-4.88, 8.39, 26.2], [-2.24, 7.79, 27.09], [-2.46, 7.35, 6.78], [-0.01, 1.25, 7.44], [0.01, 6.11, 7.44], [-4.79, 7.35, 8.39], [-1.17, 7.35, 8.11], [-0.04, 11.03, 8.95], [-2.29, 6.01, 8.93], [4.88, 8.68, 8.93], [2.31, 12.29, 9.48], [2.31, 9.75, 9.48], [-0.12, 7.35, 9.71], [-2.38, 3.68, 10.36], [1.18, 11.02, 10.3], [-4.73, 7.35, 11.03], [0.13, 9.72, 11.14], [0.13, 12.32, 11.14], [4.7, 8.63, 11.75], [-2.48, 6.06, 11.75], [2.38, 11.02, 11.76], [7.16, 7.35, 12.44], [-3.59, 7.35, 12.52], [-2.33, 3.67, 13.13], [-4.72, 6.05, 13.25], [2.46, 8.64, 13.25], [-0.07, 4.97, 13.88], [-0.07, 2.38, 13.88], [-2.46, 7.35, 14.0], [2.39, 11.02, 14.63], [-1.2, 3.67, 14.63], [-7.11, 7.35, 15.25], [4.85, 9.73, 15.37], [-2.33, 4.97, 15.37], [2.33, 8.64, 16.0], [-4.85, 6.05, 16.0], [-0.07, 3.67, 16.12], [-2.39, 7.35, 16.75], [-5.98, 7.35, 16.75], [2.46, 11.02, 17.37], [0.07, 13.4, 17.49], [0.07, 8.64, 17.49], [-2.46, 4.97, 18.12], [4.72, 9.73, 18.12], [-4.85, 7.35, 18.24], [-0.0, 11.02, 18.87], [3.59, 11.02, 18.87], [-2.33, 7.35, 19.5], [2.46, 9.73, 19.62], [-4.72, 4.97, 19.62], [-0.07, 1.29, 20.24], [-0.07, 6.05, 20.24], [-2.46, 3.67, 20.36], [-4.79, 7.33, 20.91], [-1.19, 7.35, 20.96], [0.0, 11.01, 21.83], [-2.3, 6.09, 21.81], [4.87, 8.65, 21.7], [2.23, 12.31, 22.34], [2.26, 9.7, 22.47], [-0.07, 7.38, 22.48], [-2.4, 3.69, 23.05], [1.23, 11.03, 23.25], [-4.63, 6.81, 24.28], [0.1, 9.77, 24.13], [0.11, 12.3, 24.1], [4.65, 8.67, 24.3], [-2.29, 5.95, 25.11], [2.49, 11.16, 24.59], [0.11, 7.34, 25.13], [3.58, 7.37, 25.18], [-4.21, 6.01, 26.99], [2.42, 8.64, 25.82], [4.91, 7.56, 26.47], [1.04, 4.72, 37.86], [-2.49, 5.96, 38.02], [-3.45, 9.41, 37.5], [1.2, 2.15, 37.05], [-1.19, 4.55, 36.34], [-1.7, 7.58, 36.17], [-4.05, 9.98, 35.0], [0.55, 2.76, 34.73], [-0.39, 6.16, 34.54], [-3.79, 7.29, 34.39], [-4.12, 10.05, 32.18], [-0.48, 3.9, 31.95], [-1.3, 7.3, 31.69], [-3.86, 7.38, 31.48], [1.03, 2.55, 30.4], [0.36, 5.48, 30.19], [-2.03, 7.89, 29.33], [-4.57, 8.14, 29.13], [1.67, 4.16, 28.46], [-1.74, 5.26, 28.63], [-1.35, 2.27, 37.86], [2.3, 10.86, 38.02], [-5.84, 6.96, 37.5], [5.98, 7.05, 37.05], [3.59, 9.44, 36.34], [-4.09, 5.13, 36.17], [-6.44, 7.53, 35.0], [5.34, 7.66, 34.73], [-2.78, 3.71, 34.54], [0.99, 12.19, 34.39], [-6.51, 7.65, 32.11], [4.42, 8.8, 32.01], [-3.72, 4.83, 31.65], [0.9, 12.34, 31.44], [5.85, 7.55, 30.34], [-2.11, 3.04, 30.12], [-4.32, 5.6, 29.29], [0.27, 12.96, 28.97], [-0.62, 1.77, 28.48], [2.95, 10.28, 28.54], [3.44, 7.17, 37.86], [-0.1, 8.41, 38.02], [-1.06, 11.86, 37.5], [3.59, 4.6, 37.05], [1.2, 7.0, 36.34], [0.69, 10.03, 36.17], [-1.66, 12.43, 35.0], [2.95, 5.21, 34.73], [2.0, 8.61, 34.54], [-1.4, 9.74, 34.39], [-1.73, 12.53, 32.09], [2.05, 6.38, 31.86], [1.07, 9.77, 31.74], [-1.49, 9.87, 31.45], [3.19, 4.65, 30.42], [2.84, 8.23, 30.14], [0.4, 10.4, 29.4], [-2.13, 10.46, 28.98], [4.08, 6.52, 28.83], [0.6, 7.8, 28.65]], "relaxed_positions_A": [[4.72, 7.35, 6.78], [-0.01, 8.6, 7.44], [0.01, 13.46, 7.44], [2.39, 7.35, 8.39], [6.0, 7.35, 8.11], [-0.04, 3.68, 8.95], [4.88, 6.01, 8.93], [-2.3, 8.68, 8.93], [2.31, 4.94, 9.48], [2.31, 2.41, 9.48], [7.06, 7.35, 9.71], [-2.38, 11.02, 10.36], [1.18, 3.68, 10.3], [2.44, 7.35, 11.03], [0.13, 2.38, 11.14], [0.13, 4.97, 11.14], [-2.48, 8.63, 11.75], [4.7, 6.06, 11.75], [2.38, 3.68, 11.76], [-0.02, 7.35, 12.44], [3.59, 7.35, 12.52], [-2.33, 11.02, 13.13], [2.46, 6.05, 13.25], [-4.72, 8.64, 13.25], [-0.07, 12.31, 13.88], [-0.07, 9.73, 13.88], [4.72, 7.35, 14.0], [2.39, 3.67, 14.63], [-1.2, 11.02, 14.63], [0.07, 7.35, 15.25], [-2.33, 9.73, 15.37], [4.85, 4.97, 15.37], [-4.85, 8.64, 16.0], [2.33, 6.05, 16.0], [-0.07, 11.02, 16.12], [4.78, 7.35, 16.75], [1.2, 7.35, 16.75], [2.46, 3.67, 17.37], [0.07, 6.05, 17.49], [0.07, 1.29, 17.49], [4.72, 4.97, 18.12], [-2.46, 9.73, 18.12], [2.33, 7.35, 18.24], [0.0, 3.67, 18.87], [-3.59, 11.02, 18.87], [4.85, 7.35, 19.5], [-4.72, 9.73, 19.62], [2.46, 4.97, 19.62], [-0.07, 8.64, 20.24], [-0.07, 13.4, 20.24], [-2.46, 11.02, 20.36], [2.4, 7.33, 20.98], [5.98, 7.36, 20.97], [0.04, 3.62, 21.76], [4.87, 6.07, 21.75], [-2.34, 8.64, 21.73], [2.34, 4.8, 22.28], [-4.98, 9.52, 22.52], [-0.04, 0.03, 22.48], [-2.39, 11.0, 23.11], [1.24, 3.63, 23.22], [2.48, 7.17, 23.6], [0.03, 2.46, 24.1], [0.16, 4.99, 23.96], [-2.57, 8.55, 24.57], [4.71, 5.98, 24.5], [2.47, 3.67, 24.57], [7.14, 7.4, 25.13], [-3.54, 7.27, 25.57], [2.46, 6.19, 25.98], [-4.86, 8.46, 26.04], [-2.24, 7.78, 26.92], [-2.46, 7.35, 6.78], [-0.01, 1.25, 7.44], [0.01, 6.11, 7.44], [-4.79, 7.35, 8.39], [-1.17, 7.35, 8.11], [-0.04, 11.03, 8.95], [-2.29, 6.01, 8.93], [4.88, 8.68, 8.93], [2.31, 12.29, 9.48], [2.31, 9.75, 9.48], [-0.12, 7.35, 9.71], [-2.38, 3.68, 10.36], [1.18, 11.02, 10.3], [-4.73, 7.35, 11.03], [0.13, 9.72, 11.14], [0.13, 12.32, 11.14], [4.7, 8.63, 11.75], [-2.48, 6.06, 11.75], [2.38, 11.02, 11.76], [7.16, 7.35, 12.44], [-3.59, 7.35, 12.52], [-2.33, 3.67, 13.13], [-4.72, 6.05, 13.25], [2.46, 8.64, 13.25], [-0.07, 4.97, 13.88], [-0.07, 2.38, 13.88], [-2.46, 7.35, 14.0], [2.39, 11.02, 14.63], [-1.2, 3.67, 14.63], [-7.11, 7.35, 15.25], [4.85, 9.73, 15.37], [-2.33, 4.97, 15.37], [2.33, 8.64, 16.0], [-4.85, 6.05, 16.0], [-0.07, 3.67, 16.12], [-2.39, 7.35, 16.75], [-5.98, 7.35, 16.75], [2.46, 11.02, 17.37], [0.07, 13.4, 17.49], [0.07, 8.64, 17.49], [-2.46, 4.97, 18.12], [4.72, 9.73, 18.12], [-4.85, 7.35, 18.24], [0.0, 11.02, 18.87], [3.59, 11.02, 18.87], [-2.33, 7.35, 19.5], [2.46, 9.73, 19.62], [-4.72, 4.97, 19.62], [-0.07, 1.29, 20.24], [-0.07, 6.05, 20.24], [-2.46, 3.67, 20.36], [-4.79, 7.32, 20.99], [-1.19, 7.36, 20.98], [0.01, 11.0, 21.78], [-2.32, 6.08, 21.79], [4.85, 8.67, 21.65], [2.24, 12.28, 22.28], [2.26, 9.69, 22.46], [-0.07, 7.38, 22.48], [-2.39, 3.71, 23.1], [1.22, 11.04, 23.23], [-4.67, 6.86, 24.14], [0.08, 9.78, 24.09], [0.09, 12.32, 24.03], [4.65, 8.65, 24.21], [-2.32, 5.97, 24.92], [2.46, 11.19, 24.56], [0.07, 7.34, 25.18], [3.56, 7.38, 25.13], [-4.27, 6.03, 26.78], [2.39, 8.68, 25.68], [4.86, 7.62, 26.42], [1.05, 4.72, 37.84], [-2.48, 5.95, 38.0], [-3.45, 9.4, 37.48], [1.2, 2.14, 37.03], [-1.19, 4.54, 36.32], [-1.7, 7.57, 36.15], [-4.05, 9.98, 34.98], [0.56, 2.76, 34.71], [-0.38, 6.16, 34.52], [-3.79, 7.29, 34.37], [-4.12, 10.03, 32.12], [-0.45, 3.85, 31.97], [-1.3, 7.27, 31.67], [-3.85, 7.38, 31.41], [1.02, 2.51, 30.35], [0.25, 5.44, 30.18], [-2.01, 7.85, 29.27], [-4.55, 8.09, 29.04], [1.61, 4.16, 28.44], [-1.77, 5.26, 28.5], [-1.34, 2.27, 37.84], [2.3, 10.85, 38.0], [-5.84, 6.95, 37.48], [5.99, 7.04, 37.03], [3.6, 9.44, 36.32], [-4.09, 5.13, 36.15], [-6.44, 7.53, 34.98], [5.34, 7.65, 34.71], [-2.78, 3.71, 34.52], [1.0, 12.19, 34.37], [-6.51, 7.63, 32.07], [4.47, 8.79, 31.95], [-3.72, 4.83, 31.62], [0.9, 12.34, 31.36], [5.88, 7.53, 30.25], [-2.09, 3.08, 30.09], [-4.36, 5.53, 29.23], [0.26, 12.96, 28.87], [-0.65, 1.79, 28.41], [2.96, 10.25, 28.46], [3.44, 7.17, 37.84], [-0.09, 8.4, 38.0], [-1.06, 11.85, 37.48], [3.59, 4.59, 37.03], [1.2, 6.99, 36.32], [0.7, 10.02, 36.15], [-1.66, 12.43, 34.98], [2.95, 5.21, 34.71], [2.01, 8.61, 34.52], [-1.4, 9.74, 34.37], [-1.72, 12.48, 32.04], [2.03, 6.34, 31.8], [1.08, 9.78, 31.69], [-1.48, 9.84, 31.39], [3.22, 4.61, 30.37], [2.85, 8.23, 30.13], [0.41, 10.4, 29.33], [-2.14, 10.43, 28.92], [4.07, 6.51, 28.77], [0.6, 7.81, 28.59]], "largest_force_eV_per_A": 0.068}, "notes_on_the_results": {"warnings": ["BaTiF₆'s bare levels, and so the dipole, are those of its partly filled plane, and may be far from a real surface's. So may the line-up, where the crystals hardly bond.", "The Fermi level has reached r²SCAN's own conduction band, whose carriers hold it back, so the barriers are less sure. The edges are read just behind the relaxed atoms."]}, "run_times": ["structure search with the learned potential PET-MAD and D3 (204 atoms): 561 s on 16 vCPUs (Intel Xeon).", "r²SCAN+rVV10 potentials and edges of a bulk crystal in our DFT code (8 atoms): 5 s on 16 vCPUs (AMD EPYC).", "HSE06 band edges of a bulk crystal in our DFT code (8 atoms): 7 s on 16 vCPUs (AMD EPYC).", "r²SCAN+rVV10 relaxation of a slab in our DFT code, 3 runs (60 to 204 atoms): 109 to 1,309 s each on 16 vCPUs (Intel Xeon).", "r²SCAN+rVV10 single point of a slab in our DFT code (204 atoms): 294 s on 60 vCPUs (AMD EPYC).", "r²SCAN+rVV10 single point of a slab in our DFT code, 2 runs (60 to 144 atoms): 73 to 220 s each on 16 vCPUs (Intel Xeon)."]}